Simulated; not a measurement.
{"formula": "Sr3ZnGa2", "space_group": "Cmmm", "property": "Bader charges", "method": {"name": "r²SCAN, with Bader's analysis of the density", "program": "our DFT code", "known_error": "In our tests on over 100 crystals, our DFT code's and VASP's mean charges of an element differed by 0.01 e in the median, and by about 0.3 e at most, in perchlorates, where our DFT code's match a calculation with all the electrons."}, "notes": ["A Bader charge is not an oxidation state: in a salt it's usually smaller, and in an alloy it also counts how the atoms share the space.", "Our own script averages the atoms' charges, and gives any maximum of the density on a bond between two like atoms of a non-metal or metalloid to those atoms.", "Electrons between the atoms, as in an electride, count as an atom's unless the density has a maximum there."], "values": {"mean_charges_e": {"Sr": 1.26, "Zn": -1.12, "Ga": -1.33}, "mean_basin_volumes_Å3": {"Sr": 21.4, "Zn": 35.4, "Ga": 38.1}}, "structure": {"cell": {"a": 5.488, "b": 16.481, "c": 3.885}, "sites": [["Sr", "2a", 0, 0, 0], ["Sr", "4i", 0, 0.3327, 0], ["Zn", "2c", 0.5, 0, 0.5], ["Ga", "4j", 0, 0.1668, 0.5]], "relaxed_in": "r²SCAN", "starting_structure": "a guess, made by putting other elements into a known structure and scaling its cell"}, "ground_state": {"method": "r²SCAN", "program": "our DFT code", "energy_above_hull_meV_per_atom": 89, "magnetic_order": "none"}, "run_times": {"this_property": ["Our DFT code, r²SCAN single point with Bader charges (6 atoms, 486 k-points): 31 s on 4 vCPUs (Intel Xeon)."]}}